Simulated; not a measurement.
{"material": "P4₂/mnm RuO₂(100) on P6₃/mmc MoS₂(0001)", "family": "metals on semiconductors and insulators", "design": {"substrate": "MoS2", "film": "RuO2", "fit": 1}, "method": "One abrupt interface between two stoichiometric slabs in vacuum, at 0 K, with the film strained to the substrate. Indices are on the axes of each space group's standard setting. Each crystal was relaxed beforehand in r²SCAN+rVV10 in VASP. The learned potential PET-MAD ranked its faces and endings, and with D3 chose the arrangement, and but for magnetic metals and some other magnets set the film's thinning and inner displacements and each slab's far face, which DFT holds as they are. r²SCAN+rVV10 in our DFT code (PAW, 480 eV, dipole correction) relaxed up to 6 Å on each side of the interface, and the same atoms of each slab alone, for up to three pairs of endings. The values are those of the pair with the highest work of separation less the cost of its two cuts, which is the potential's less what the bare slabs gain in DFT. Band edges are those of the unstrained bulk crystals in HSE06, plus any spin–orbit shift from r²SCAN in VASP, lined up by the atoms' potentials in each slab's middle, and followed to the interface along any field there.", "check_against_measurements": {"summary": "The barriers were compared with published measurements on 249 pairs, whatever face was measured and with a pair's two barriers related by its measured gap, and were 0.45 eV off for electrons and 0.53 for holes (root mean square), with the largest misses on wide gaps. Their differences between two substrates under one metal beat predicting none, though for electrons only narrowly without the gaps of over 5 eV, but those between two metals on one substrate didn't: they were 0.44 eV off against 0.38, though 70% of those measured at 0.2 eV or more had the right sign. The works were compared with those of 62 pairs, mostly from liquid drops on ceramics or glass and then raised by 28% (the median by which the solid metals' calculated surface energies exceed their liquids' measured surface tensions), and were 0.76 J/m² too high on average, most of all on nitrides, SiC and diamond, and their differences were worse than predicting none (1.04 against 0.54 J/m²). The dipole is unchecked. Where two metals' barriers were calculated to differ by 0.65 eV or more, the measured difference was typically a third of that, so a ranking of metals is the calculation's, and may not hold in real contacts. The 25 electron barriers that were calculated at 0.6 eV or less, with 1.5 eV or more for holes, were 0.5 eV too low on average. About a fifth of the library was added after this comparison: most of its magnets, ordered alloys and semimetals, every crystal of over 24 atoms, and those with Pr, Nd or a noble gas. Eleven electron barriers with those metals, seven of them Cr's, were then 0.77 eV off, or 0.43 without Cr on BN, which was 2.2 eV too low. Three more were stopped unfinished.", "properties": {"electron barrier": {"bar": "missed, with an error in a change of substrate of 0.63 eV, against a bar of 0.40 and 1.31 for predicting no change", "least_change_taken_as_resolved": "0.65 eV"}, "hole barrier": {"bar": "missed, with an error in a change of substrate of 0.80 eV, against a bar of 0.40 and 1.71 for predicting no change", "least_change_taken_as_resolved": "0.8 eV"}}, "failed": {"a barrier's change between two metals on one substrate": "an error of 0.44 eV, against a bar of 0.40 and 0.38 for predicting no change", "work of separation": "an error in a change of 1.04 J/m², against a bar of 0.45 and 0.54 for predicting no change"}}, "known_limit": "Against measurements of liquid metals on crystals with a gap, this method's works of separation did worse than predicting no change. They are those of ideal, clean faces, and can be many times the measured ones, above all on diamond, SiC and nitrides.", "warnings": ["Nothing tests how far the two crystals would react in time, or whether this interface could be grown. Other faces, endings or oxygen contents can give very different values."], "caution": "Some of these results are doubtful; see the notes after them.", "substrate": {"formula": "MoS2", "space_group": "P6_3/mmc", "lattice_lengths_A": [3.175, 3.175, 12.402], "face": "(0001)", "cells_in_the_ending": 1, "outer_planes_before_relaxing": "S, Mo at 1.6 Å", "on_the_relaxed_bare_face": "each element's outermost atom lies at a depth of 0.0 Å for S and 1.6 Å for Mo", "hse06_gap_eV": 1.45, "r2scan_rvv10_gap_without_spin_orbit_coupling_eV": 1.01, "spin_orbit_coupling_included": true, "bare_ionisation_energy_eV": 5.73, "bare_electron_affinity_eV": 4.29}, "film": {"formula": "RuO2", "space_group": "P4_2/mnm", "lattice_lengths_A": [4.469, 4.469, 3.11], "face": "(100)", "cells_in_the_ending": 1, "outer_planes_before_relaxing": "O, Ru at 0.9 Å, O at 1.7 Å, O at 2.2 Å", "on_the_relaxed_bare_face": "each element's outermost atom lies at a depth of 0.0 Å for O and 0.9 Å for Ru", "note": "The lattice lengths are the unstrained crystal's, and the bare levels the strained film's.", "bare_work_function_eV": 5.76}, "fit": "5 cells of RuO₂(100) on 8 of MoS₂(0001), with [001] along [11-20], in 69.8 Å² and 186 atoms; the film is strained by +2.1% and −1.6% in the plane and −0.5% along its normal", "values": {"electron_barrier_eV": 1.2, "hole_barrier_eV": 0.25, "work_of_separation_J_per_m2": 0.3, "shortest_distance_across_A": 2.87, "interface_dipole_eV": 0.27}, "standard_errors": {"electron_barrier_eV": 0.2, "hole_barrier_eV": 0.2, "interface_dipole_eV": 0.2}, "definitions": {"electron_barrier_eV": "The substrate's conduction edge less the Fermi level.", "hole_barrier_eV": "The Fermi level less the substrate's valence edge.", "work_of_separation_J_per_m2": "The energy to part the interface into two relaxed slabs, with the film still strained.", "shortest_distance_across_A": "The shortest distance between an atom of the substrate and one of the film.", "interface_dipole_eV": "How far joining raises the film's levels against the substrate's, from where a common vacuum level puts them.", "standard_errors": "Rough allowances for tied endings, a field in a slab, charge in r²SCAN's bands or a semimetal's gap on the k-mesh. They aren't statistical, and leave out the method's own error."}, "search": ["the learned potential PET-MAD, with D3's dispersion, relaxed 32 placings, and has a work of separation of 0.36 J/m² for this one", "MoS₂ ends, before relaxing and in one cell of its face, in S, Mo at 1.6 Å", "RuO₂ ends, before relaxing and in one cell of its face, in O, Ru at 0.9 Å, O at 1.7 Å, O at 2.2 Å"], "other_endings": [], "bonding": "shortest distance across 2.87 Å (O–S, the film's atom first); contacts within 1.17 times their covalent radii and 0.7 Å of both atoms' shortest: none", "structure": {"cell_A": [[3.175, 0.0, 0.0], [-0.0, 21.995, 0.0], [0.0, 0.0, 50.4]], "symbols": "S Mo S S Mo S S Mo S S Mo S S Mo S S Mo S S Mo S S Mo S S Mo S S Mo S S Mo S S Mo S S Mo S S Mo S S Mo S S Mo S S Mo S S Mo S S Mo S S Mo S S Mo S S Mo S S Mo S S Mo S S Mo S S Mo S S Mo S S Mo S S Mo S S Mo S S Mo S S Mo S O Ru O O Ru O O Ru O O Ru O O Ru O O Ru O O Ru O O Ru O O Ru O O Ru O O Ru O O Ru O O Ru O O Ru O O Ru O O Ru O O Ru O O Ru O O Ru O O Ru O O Ru O O Ru O O Ru O O Ru O O Ru O O Ru O O Ru O O Ru O O Ru O O Ru O", "substrate_atoms": 96, "positions_from_the_learned_potential_A": [[1.59, 0.92, 6.58], [3.17, 1.83, 8.13], [1.59, 0.92, 9.69], [3.17, 1.83, 12.74], [1.59, 0.92, 14.29], [3.17, 1.83, 15.85], [1.59, 0.92, 18.94], [3.17, 1.83, 20.49], [1.59, 0.92, 22.05], [0.02, 1.84, 25.08], [1.61, 0.93, 26.64], [0.02, 1.85, 28.2], [3.17, 3.67, 6.58], [1.59, 4.58, 8.13], [3.17, 3.67, 9.69], [1.59, 4.58, 12.74], [-0.0, 3.67, 14.29], [1.59, 4.58, 15.85], [-0.0, 3.67, 18.94], [1.59, 4.58, 20.49], [-0.0, 3.67, 22.05], [1.61, 4.6, 25.07], [0.03, 3.67, 26.62], [1.62, 4.59, 28.16], [1.59, 6.42, 6.58], [3.17, 7.33, 8.13], [1.59, 6.42, 9.69], [3.17, 7.33, 12.74], [1.59, 6.42, 14.29], [3.17, 7.33, 15.85], [1.59, 6.42, 18.94], [3.17, 7.33, 20.49], [1.59, 6.42, 22.05], [0.01, 7.35, 25.09], [1.6, 6.42, 26.64], [0.0, 7.33, 28.2], [3.17, 9.17, 6.58], [1.59, 10.08, 8.13], [3.17, 9.17, 9.69], [1.59, 10.08, 12.74], [3.17, 9.16, 14.29], [1.59, 10.08, 15.85], [3.17, 9.16, 18.94], [1.59, 10.08, 20.49], [3.17, 9.16, 22.05], [1.59, 10.08, 25.09], [0.0, 9.18, 26.65], [1.59, 10.11, 28.2], [1.59, 11.92, 6.58], [3.17, 12.83, 8.13], [1.59, 11.92, 9.69], [3.17, 12.83, 12.74], [1.59, 11.91, 14.29], [3.17, 12.83, 15.85], [1.59, 11.91, 18.94], [3.17, 12.83, 20.49], [1.59, 11.91, 22.05], [3.16, 12.85, 25.08], [1.57, 11.92, 26.62], [3.14, 12.83, 28.17], [3.17, 14.66, 6.58], [1.59, 15.58, 8.13], [3.17, 14.67, 9.69], [1.59, 15.58, 12.74], [-0.0, 14.66, 14.29], [1.59, 15.58, 15.85], [-0.0, 14.66, 18.94], [1.59, 15.58, 20.49], [-0.0, 14.66, 22.05], [1.58, 15.58, 25.09], [3.16, 14.67, 26.65], [1.58, 15.6, 28.21], [1.59, 17.41, 6.58], [3.17, 18.33, 8.13], [1.59, 17.41, 9.69], [-0.0, 18.33, 12.74], [1.59, 17.41, 14.29], [-0.0, 18.33, 15.85], [1.59, 17.41, 18.94], [-0.0, 18.33, 20.49], [1.59, 17.41, 22.05], [3.17, 18.33, 25.07], [1.58, 17.42, 26.63], [3.16, 18.36, 28.17], [3.17, 20.16, 6.58], [1.59, 21.08, 8.13], [3.17, 20.16, 9.69], [1.59, 21.08, 12.74], [-0.0, 20.16, 14.29], [1.59, 21.08, 15.85], [-0.0, 20.16, 18.94], [1.59, 21.08, 20.49], [-0.0, 20.16, 22.05], [1.6, 21.1, 25.07], [0.01, 20.17, 26.62], [1.61, 21.07, 28.17], [2.34, 19.87, 43.82], [0.76, 19.3, 42.92], [2.35, 18.35, 42.07], [0.76, 20.58, 41.55], [2.35, 21.42, 40.68], [0.76, 17.86, 39.8], [2.35, 20.05, 39.31], [0.76, 19.23, 38.44], [2.35, 18.44, 37.53], [0.76, 20.64, 37.12], [2.34, 21.44, 36.22], [0.76, 17.88, 35.35], [2.34, 20.08, 34.84], [0.76, 19.23, 33.96], [2.35, 18.38, 33.11], [0.74, 20.56, 32.55], [2.32, 21.54, 31.73], [0.78, 17.68, 30.86], [2.34, 15.47, 43.82], [0.76, 14.9, 42.92], [2.35, 13.95, 42.07], [0.76, 16.18, 41.55], [2.35, 17.02, 40.68], [0.76, 13.46, 39.8], [2.35, 15.66, 39.31], [0.76, 14.83, 38.44], [2.35, 14.04, 37.53], [0.76, 16.24, 37.12], [2.35, 17.05, 36.22], [0.76, 13.47, 35.36], [2.36, 15.67, 34.86], [0.78, 14.83, 33.99], [2.37, 13.98, 33.15], [0.78, 16.15, 32.59], [2.36, 17.09, 31.74], [0.81, 13.39, 30.9], [2.34, 11.07, 43.82], [0.76, 10.51, 42.92], [2.35, 9.55, 42.07], [0.76, 11.78, 41.55], [2.35, 12.62, 40.68], [0.76, 9.06, 39.8], [2.35, 11.26, 39.31], [0.76, 10.43, 38.44], [2.35, 9.64, 37.53], [0.76, 11.84, 37.12], [2.35, 12.64, 36.22], [0.76, 9.08, 35.35], [2.36, 11.28, 34.84], [0.77, 10.43, 33.97], [2.36, 9.58, 33.11], [0.79, 11.75, 32.55], [2.39, 12.74, 31.74], [0.76, 8.91, 30.85], [2.34, 6.67, 43.82], [0.76, 6.11, 42.92], [2.35, 5.15, 42.07], [0.76, 7.39, 41.55], [2.35, 8.22, 40.68], [0.76, 4.66, 39.8], [2.35, 6.86, 39.31], [0.76, 6.03, 38.44], [2.35, 5.25, 37.53], [0.76, 7.44, 37.12], [2.34, 8.25, 36.22], [0.75, 4.68, 35.35], [2.34, 6.88, 34.85], [0.75, 6.04, 33.98], [2.33, 5.19, 33.14], [0.76, 7.36, 32.57], [2.35, 8.31, 31.74], [0.7, 4.54, 30.89], [2.34, 2.27, 43.82], [0.76, 1.71, 42.92], [2.35, 0.76, 42.07], [0.76, 2.99, 41.55], [2.35, 3.82, 40.68], [0.76, 0.26, 39.8], [2.35, 2.46, 39.31], [0.76, 1.64, 38.44], [2.35, 0.85, 37.53], [0.76, 3.04, 37.12], [2.34, 3.85, 36.22], [0.75, 0.27, 35.35], [2.33, 2.48, 34.85], [0.74, 1.63, 33.98], [2.33, 0.78, 33.13], [0.73, 2.95, 32.58], [2.31, 3.92, 31.76], [0.73, 0.17, 30.87]], "relaxed_positions_A": [[1.59, 0.92, 6.58], [3.17, 1.83, 8.13], [1.59, 0.92, 9.69], [3.17, 1.83, 12.74], [1.59, 0.92, 14.29], [3.17, 1.83, 15.85], [1.59, 0.92, 18.94], [3.17, 1.83, 20.49], [1.59, 0.92, 22.05], [0.02, 1.83, 25.11], [1.61, 0.92, 26.67], [0.02, 1.85, 28.22], [3.17, 3.67, 6.58], [1.59, 4.58, 8.13], [3.17, 3.67, 9.69], [1.59, 4.58, 12.74], [0.0, 3.67, 14.29], [1.59, 4.58, 15.85], [0.0, 3.67, 18.94], [1.59, 4.58, 20.49], [0.0, 3.67, 22.05], [1.61, 4.59, 25.08], [0.03, 3.67, 26.64], [1.62, 4.59, 28.18], [1.59, 6.42, 6.58], [3.17, 7.33, 8.13], [1.59, 6.42, 9.69], [3.17, 7.33, 12.74], [1.59, 6.42, 14.29], [3.17, 7.33, 15.85], [1.59, 6.42, 18.94], [3.17, 7.33, 20.49], [1.59, 6.42, 22.05], [0.0, 7.34, 25.1], [1.59, 6.42, 26.64], [-0.0, 7.33, 28.21], [3.17, 9.17, 6.58], [1.59, 10.08, 8.13], [3.17, 9.17, 9.69], [1.59, 10.08, 12.74], [3.17, 9.16, 14.29], [1.59, 10.08, 15.85], [3.17, 9.16, 18.94], [1.59, 10.08, 20.49], [3.17, 9.16, 22.05], [1.58, 10.08, 25.1], [-0.0, 9.17, 26.66], [1.58, 10.1, 28.21], [1.59, 11.92, 6.58], [3.17, 12.83, 8.13], [1.59, 11.92, 9.69], [3.17, 12.83, 12.74], [1.59, 11.91, 14.29], [3.17, 12.83, 15.85], [1.59, 11.91, 18.94], [3.17, 12.83, 20.49], [1.59, 11.91, 22.05], [3.15, 12.85, 25.08], [1.56, 11.92, 26.63], [3.14, 12.82, 28.18], [3.17, 14.66, 6.58], [1.59, 15.58, 8.13], [3.17, 14.67, 9.69], [1.59, 15.58, 12.74], [0.0, 14.66, 14.29], [1.59, 15.58, 15.85], [0.0, 14.66, 18.94], [1.59, 15.58, 20.49], [0.0, 14.66, 22.05], [1.57, 15.58, 25.11], [3.16, 14.67, 26.66], [1.58, 15.59, 28.22], [1.59, 17.41, 6.58], [3.17, 18.33, 8.13], [1.59, 17.41, 9.69], [0.0, 18.33, 12.74], [1.59, 17.41, 14.29], [0.0, 18.33, 15.85], [1.59, 17.41, 18.94], [0.0, 18.33, 20.49], [1.59, 17.41, 22.05], [3.17, 18.33, 25.09], [1.58, 17.42, 26.65], [3.16, 18.35, 28.19], [3.17, 20.16, 6.58], [1.59, 21.08, 8.13], [3.17, 20.16, 9.69], [1.59, 21.08, 12.74], [0.0, 20.16, 14.29], [1.59, 21.08, 15.85], [0.0, 20.16, 18.94], [1.59, 21.08, 20.49], [0.0, 20.16, 22.05], [1.61, 21.1, 25.09], [0.02, 20.17, 26.64], [1.62, 21.07, 28.2], [2.34, 19.87, 43.85], [0.76, 19.31, 42.95], [2.35, 18.35, 42.1], [0.76, 20.59, 41.58], [2.35, 21.42, 40.7], [0.76, 17.86, 39.83], [2.35, 20.06, 39.34], [0.76, 19.23, 38.47], [2.34, 18.45, 37.56], [0.76, 20.64, 37.15], [2.34, 21.45, 36.25], [0.76, 17.9, 35.37], [2.34, 20.09, 34.86], [0.75, 19.24, 33.99], [2.35, 18.39, 33.15], [0.74, 20.55, 32.58], [2.31, 21.54, 31.76], [0.79, 17.64, 30.87], [2.34, 15.47, 43.85], [0.76, 14.91, 42.95], [2.35, 13.96, 42.1], [0.76, 16.19, 41.58], [2.35, 17.02, 40.7], [0.76, 13.46, 39.83], [2.35, 15.66, 39.34], [0.76, 14.84, 38.47], [2.34, 14.05, 37.56], [0.76, 16.24, 37.15], [2.35, 17.07, 36.25], [0.77, 13.48, 35.39], [2.36, 15.69, 34.89], [0.78, 14.83, 34.03], [2.37, 13.99, 33.19], [0.78, 16.14, 32.63], [2.37, 17.09, 31.78], [0.82, 13.35, 30.92], [2.34, 11.07, 43.85], [0.76, 10.51, 42.95], [2.35, 9.56, 42.1], [0.76, 11.79, 41.58], [2.35, 12.62, 40.7], [0.76, 9.06, 39.83], [2.35, 11.26, 39.34], [0.76, 10.44, 38.47], [2.34, 9.65, 37.56], [0.76, 11.84, 37.15], [2.35, 12.65, 36.26], [0.76, 9.09, 35.38], [2.36, 11.29, 34.87], [0.78, 10.43, 34.0], [2.36, 9.59, 33.16], [0.79, 11.75, 32.6], [2.4, 12.74, 31.78], [0.77, 8.89, 30.87], [2.34, 6.68, 43.85], [0.76, 6.11, 42.95], [2.35, 5.16, 42.1], [0.76, 7.39, 41.58], [2.35, 8.22, 40.7], [0.76, 4.66, 39.83], [2.35, 6.86, 39.34], [0.76, 6.04, 38.47], [2.34, 5.25, 37.56], [0.76, 7.44, 37.15], [2.35, 8.26, 36.25], [0.75, 4.69, 35.38], [2.34, 6.9, 34.87], [0.75, 6.04, 34.01], [2.33, 5.19, 33.17], [0.76, 7.34, 32.6], [2.36, 8.32, 31.76], [0.7, 4.48, 30.9], [2.34, 2.28, 43.85], [0.76, 1.71, 42.95], [2.35, 0.76, 42.1], [0.76, 2.99, 41.58], [2.35, 3.82, 40.7], [0.76, 0.26, 39.83], [2.35, 2.46, 39.34], [0.76, 1.64, 38.47], [2.34, 0.85, 37.56], [0.76, 3.04, 37.15], [2.34, 3.86, 36.25], [0.75, 0.29, 35.39], [2.33, 2.49, 34.88], [0.74, 1.63, 34.02], [2.32, 0.79, 33.18], [0.72, 2.94, 32.63], [2.3, 3.91, 31.79], [0.71, 0.15, 30.89]], "largest_force_eV_per_A": 0.043}, "notes_on_the_results": {"warnings": ["The Fermi level has reached r²SCAN's own valence band, whose carriers hold it back, so the barriers are less sure. The edges are read just behind the relaxed atoms."]}, "run_times": ["structure search with the learned potential PET-MAD and D3 (186 atoms): 437 s on 16 vCPUs (AMD EPYC).", "r²SCAN+rVV10 potentials and edges of a bulk crystal in our DFT code (6 atoms): 5 s on 16 vCPUs (Intel Xeon).", "HSE06 band edges of a bulk crystal in our DFT code (6 atoms): 6 s on 16 vCPUs (AMD EPYC).", "r²SCAN+rVV10 relaxation of a slab in our DFT code, 3 runs (90 to 186 atoms): 103 to 806 s each on 16 vCPUs (Intel Xeon).", "r²SCAN+rVV10 single point of a slab in our DFT code (186 atoms): 199 s on 60 vCPUs (AMD EPYC).", "r²SCAN+rVV10 single point of a slab in our DFT code, 2 runs (90 to 96 atoms): 102 to 118 s each on 16 vCPUs (Intel Xeon)."]}